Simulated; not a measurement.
{"formula": "La3Bi5O12", "space_group": "I-43m", "property": "lattice thermal conductivity", "of": {"temperature_K": 300}, "method": {"name": "the phonons' Boltzmann equation with three-phonon, four-phonon and isotope scattering, and wave-like tunnelling between branches, on forces from r²SCAN", "program": "The DFT code, phono3py 4.13 and FourPhonon 1.3, with our own scripts for the force constants", "known_error": "In our test of r²SCAN near 300 K on 44 crystals that are bonded in three dimensions, it lay typically 13% above single crystals' measured values and 50% above polycrystals', and one in ten was off by a factor of 2."}, "notes": ["The crystal is taken as perfectly ordered, and any mixing of its elements on one kind of site, as in a solid solution, would usually lower the conductivity, and greatly if their masses differ widely.", "The conductivity is a mean over directions, for the perfect lattice as it is at 0 K, whether or not that survives to this temperature.", "The force constants were fitted to the forces in 36 randomly displaced supercells, with Born charges found by perturbation theory with r²SCAN.", "The strongest bonds set the cubic forces' share, which says little of a loosely held atom.", "The carriers' medians are weighted by the heat that each mode carries, and that of the free path needn't be the product of the other two. These medians follow whichever modes still carry the heat, so more scattering can raise them.", "Branches are counted from the lowest at each wavevector.", "The phonons' mesh has 125 wavevectors, and a listed mode's share of the heat is that of all its equivalent wavevectors together. The modes nearest Γ also stand for the longer waves that the mesh misses, so their shares, and those of the lowest frequencies, depend on the mesh.", "Tunnelling between branches is in the conductivity, and is left out of the shares of the heat and of the medians.", "The grains' walls are taken to scatter every phonon.", "An element's sites are numbered in the order in which the structure lists them.", "Wavevectors q are in the reciprocal axes of the conventional cell.", "The vibrations are calculated without spin–orbit coupling, which can shift them with such heavy atoms.", "The remaining notes are on the crystal's structure and ground state.", "With spin–orbit coupling a gap in r²SCAN is usually too narrow, so it needn't be nearer the real one than the gap without."], "caution": "The crystal's structure or ground state is in some doubt; see the notes after the results.", "structure": {"cell": {"a": 11.355}, "sites": [["La", "12d", 0.25, 0.5, 0], ["Bi", "8c", 0.2446, 0.2446, 0.2446], ["Bi", "12e", 0.2786, 0, 0], ["O", "24g", 0.1032, 0.1032, 0.3884], ["O", "24g", 0.1359, 0.1359, 0.6621]], "relaxed_in": "r²SCAN", "starting_structure": "a guess, made by putting other elements into another crystal's structure, and relaxing or resizing it with learned potentials"}, "values": {"conductivity_W_per_m_K": 1.9, "isotopically_pure_conductivity_W_per_m_K": 2.0, "conductivity_in_100_nm_grains_W_per_m_K": 1.3, "frequency_below_which_heat_is_carried_in_100_nm_grains_cm-1": {"50%": 30, "90%": 144}, "percent_of_heat_by_the_lowest_three_branches_in_100_nm_grains": 75, "lattice_thermal_diffusivity_mm2_per_s": 1.0, "isochoric_heat_capacity_MJ_per_m3_K": 1.92, "heat_carriers": {"median_free_path_nm": 63, "median_speed_km_per_s": 2.1, "median_lifetime_ps": 22, "percent_of_heat_capacity_that_carries_half_the_heat": 0.28}, "frequency_below_which_heat_is_carried_cm-1": {"50%": 26, "90%": 74}, "percent_of_heat_by_frequency_cm-1": {"0 to 20": 39, "20 to 40": 40, "40 to 60": 9, "60 to 80": 3, "80 to 100": 2, "100 to 120": 1, "120 to 140": 1, "140 to 160": 1, "160 to 180": 1, "over 180": 4}, "percent_of_heat_by_branch": {"1": 20, "2": 43, "3": 23, "4": 1, "5": 1, "6": 0, "7 to 120": 13}, "modes_that_carry_the_most_heat": [{"branch": 2, "at": "q = (1/5, 1/5, 0)", "equivalent_wavevectors": 12, "frequency_cm-1": 19, "speed_km_per_s": 2.2, "lifetime_ps": 100, "percent_of_heat": 29.8}, {"branch": 3, "at": "q = (1/5, 1/5, 0)", "equivalent_wavevectors": 12, "frequency_cm-1": 29, "speed_km_per_s": 3.3, "lifetime_ps": 24, "percent_of_heat": 16.6}, {"branch": 1, "at": "q = (1/5, 1/5, 0)", "equivalent_wavevectors": 12, "frequency_cm-1": 17, "speed_km_per_s": 1.9, "lifetime_ps": 38, "percent_of_heat": 8.9}, {"branch": 2, "at": "q = (2/5, 1/5, 1/5)", "equivalent_wavevectors": 24, "frequency_cm-1": 30, "speed_km_per_s": 1.8, "lifetime_ps": 20, "percent_of_heat": 5.9}, {"branch": 1, "at": "q = (2/5, 1/5, 1/5)", "equivalent_wavevectors": 24, "frequency_cm-1": 30, "speed_km_per_s": 1.9, "lifetime_ps": 17, "percent_of_heat": 5.7}, {"branch": 3, "at": "q = (2/5, 0, 0)", "equivalent_wavevectors": 6, "frequency_cm-1": 42, "speed_km_per_s": 2.9, "lifetime_ps": 16, "percent_of_heat": 3.5}, {"branch": 2, "at": "q = (3/5, 1/5, 0)", "equivalent_wavevectors": 24, "frequency_cm-1": 37, "speed_km_per_s": 1.7, "lifetime_ps": 12, "percent_of_heat": 2.7}, {"branch": 2, "at": "q = (2/5, 2/5, 0)", "equivalent_wavevectors": 12, "frequency_cm-1": 35, "speed_km_per_s": 1.4, "lifetime_ps": 22, "percent_of_heat": 1.9}], "heat_capacity_weighted_anharmonic_linewidth_percent_of_frequency": 3.6, "cubic_forces_at_classical_thermal_displacements_percent_of_harmonic": 16, "four_phonon_percent_of_heat_carrying_phonons_scattering": 6, "tunnelling_percent_of_conductivity": 21}, "ground_state": {"method": "r²SCAN", "program": "dft", "energy_above_hull_meV_per_atom": 0, "magnetic_order": "none"}, "notes_on_the_results": {"notes": ["The conductivity would be 5% higher without four-phonon scattering, and unchanged in the relaxation-time approximation.", "Our own correction for the longest sound waves, which phono3py's mesh samples poorly, gives 21% of the conductivity.", "Tunnelling isn't calculated again for the mean values without four-phonon scattering, with one isotope of each element and in grains, but is held at 0.40 W/(m K).", "By the fitted force constants, the lowest optical mode at Γ is 53 cm⁻¹, with 75% of its kinetic energy on Bi (60% on Bi2 and 15% on Bi1) and 21% on La; and the lowest mode of the waves that double the cell, at N, is 34 cm⁻¹, moving the atoms mostly across the wavevector, with 65% of its kinetic energy on Bi (43% on Bi2 and 22% on Bi1), 24% on La and 11% on O. Under 40 cm⁻¹ the fit can be off by tens of cm⁻¹, and can hide a weak instability.", "A separate calculation of its harmonic spectrum, by frozen waves, found no imaginary mode at its own wavevectors.", "The remaining notes are on the crystal's structure and ground state.", "The ground state's band edges weren't searched for again with spin–orbit coupling, so its gap with that may be too wide.", "Without spin–orbit coupling, a wide gap in r²SCAN of an oxide of Bi is typically within about 10% of the measured edge of absorption."]}, "run_times": {"this_property": ["Drawing of randomly displaced supercells: 3 s on 4 vCPUs (Intel Xeon).", "r²SCAN single point, 40 runs: from 18 s (120 atoms, 2 k-points) to 2.5 min (200 atoms, 4 k-points) on 16 vCPUs (AMD EPYC), summing to 37 min.", "r²SCAN DFPT permittivity and Born charges with their ground state (40 atoms, 3×3×3 k-mesh, further k-points of its own for the field's response): 42 s on 16 vCPUs (AMD EPYC).", "phono3py and FourPhonon, phonon Boltzmann transport with three-phonon scattering and randomly sampled four-phonon processes, after a fit of force constants to given forces (40 atoms, 125 three-phonon q-points): 2.5 min on 16 vCPUs (Intel Xeon).", "Together these used 11 vCPU-hours."]}}